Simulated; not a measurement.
{"film": "amorphous In–Ga–Zn oxide (In:Ga:Zn = 1:3:6)", "defect": "one added O", "series": "Added O atoms in amorphous In–Ga–Zn oxide (In:Ga:Zn = 1:3:6), from site to site", "method": "Plane-wave PAW DFT in our DFT code, at the one k-point (¼, ¼, ¼) and at the film's own fixed lattice. r²SCAN found the structures, with the middle of a smooth cutoff at 330 eV in the searches and then at 540 eV. HSE06, DD-PBE0 and HISS are single points at those structures, at 510 eV. DD-PBE0 has 1/ε∞ = 0.288 of exact exchange, by the film's calculated ε∞, and HISS is a double range-separated hybrid. An even number of electrons was relaxed without spin, and then tested for a lower magnetic state in r²SCAN, but in the hybrids only at a peroxide's saddles with a narrow gap. \"HSE06, relaxed\" is no single point, but has each structure converged again in HSE06. At each charge DFT relaxed starting structures about the site. Where a first round of those gave a form of the wanted sort, with an even number of electrons, a learned potential proposed more. The lowest form of that sort was taken, which needn't be the lowest in the cell. Where hops were searched, it then settled, step by step, into any lower minimum that it reaches with its charge kept, either over less than 0.2 eV or, if that minimum is no hop away, by a way no higher than its lowest hop. The film wasn't annealed about it. At −2 the added O is an oxide ion like the rest, and is taken to be the one that is left over when all O are matched to the perfect film's sites by the least movement. At 0 two O are bonded, as a peroxide. The first starts lay within about 3.5 Å of the chosen O, and were followed wherever they relaxed to. The charge −1, which has one hole within 4.2 Å of the added O, was searched from their forms. A single hole counts as trapped if two atoms have at least 0.45 of its spin in r²SCAN, by Hirshfeld's moments. r²SCAN tends to spread a hole, and to distort the film too little about it. It may find none where a hybrid would, and the hybrids' single points may bind one too weakly. That, or a missed form, would make the correlation energy U too low. So a hole was also relaxed in HSE06 directly, with the metals pushed back from one O near the defect, and the spin set there. It began from r²SCAN's lowest minimum, or from the form with no hole, and r²SCAN's starts may include its result. In \"HSE06, relaxed\", levels and comparisons between sites take the lower of the two forms, unless that hole went over 4.2 Å away. Where it's over 0.1 eV the lower, those comparisons leave out the other methods' values that involve this charge, as a film's means always do. They leave out those values in every method where HSE06's hole didn't stay at the defect, and r²SCAN's lies over 0.2 eV above one that spread or went elsewhere. A hop moves the defect by over 1.5 Å, or changes which anions are bonded to each other. It keeps its charge all the way, and in r²SCAN has a barrier back of at least 0.15 eV. Ways on which the charge leaves for a band weren't aimed at, and don't count. An oxide ion often moves by pushing on the next, so any O within 3 Å of it may make that move. But where the spare's own place moves no more than 1.5 Å, it's called a rearrangement, and isn't ranked among the ion's hops. A peroxide's paths were searched without spin, so a lower one on which its two holes part would be missed. A hop's barrier is r²SCAN's highest saddle over the start, with no zero-point energy or correction for images. Where it has several, those within 0.1 eV of that one were tested too, and some lower ones, as where its prefactor is large. So was every saddle at which a peroxide's bond is over 1.6 Å long, or shared with a third O, as the hybrids raise those. Its rate adds the waiting time over any of them that lengthens the wait by a quarter or more in some method. An untested one may still be the slowest. A rate is along that one way, and counts no time in any minimum but the start. A hop's end may fall further. A single hop may be undone, so these aren't the activation energies of diffusion. Climbing-image nudged elastic bands (NEBs) ran towards the likeliest neighbouring minima. A saddle was sought at each hump, and any that converged was relaxed down both sides, until saddles, or NEBs with no hump, joined the two ends, or a few rounds had run. The lowest hops found are given, with each sort of end in turn. Rates are from harmonic transition-state theory with quantum modes and no thermal expansion, times Skodje and Truhlar's tunnelling factor for a parabolic barrier. A prefactor is one saddle's rate divided by exp(−barrier/kT), so it includes the zero-point energy, which the barrier leaves out. Every method's rate has r²SCAN's prefactor, in which any other mode within 15 cm⁻¹ of zero counts as 15. The modes are the whole cell's, at the lower cutoff. Structures and charges are r²SCAN's. A way that was still unjoined after a few rounds of NEBs was dropped, unless those put it under every joined hop, in which case more were run. In, Ga and Zn count as bonded to O, F or N within 2.65, 2.35 and 2.5 Å, and to Cl within 0.35 more. Two anions are bonded within 2.1 Å, or 2.3 with Cl. A metal's count of O leaves out an added O₂. Its bond to O is broken or made if it passes that length by 0.15 Å on both sides.", "film's_making": "The film is modelled by 8 cubic, periodic and stoichiometric cells of 154 atoms, with no surface and no hydrogen of their own. A learned potential cooled each from a melt, at 10 K/ps from 1,900 to 700 K, at no pressure. r²SCAN relaxed the cells to zero pressure, though a cube keeps a shear stress of about 1 GPa, and aged them: it put a vacancy (neutral, and +2) or a proton at each O, or a hydride beside each metal atom, relaxed, undid that and relaxed again, and kept any form that was over 0.04 eV lower with no O–O or metal–metal bond. A wider search can still find lower ones. A sputtered or ALD film isn't made so, and its structure may differ.", "known_errors": "At 14 sites of seven such defects in two compositions, r²SCAN's search was repeated with about twice the starts and paths. Two, of F and Cl in an O's place, found lower starts and hadn't ended. Of the others' 14 lowest barriers, eight stayed within 0.05 eV, and six fell, by 3 to 23%, so a lower hop is often missed. Converged again in cells four times as large, in r²SCAN at the lower cutoff, 13 barriers moved by 0.06 eV (root mean square; 4% of their mean), and one of them by about 20%. Another, which moves 26 atoms, didn't converge there. At the same structures, 94 r²SCAN barriers, none of them O₂'s, differed in VASP by 0.05 eV (root mean square; 4% of their mean), and the oxide ion's by 9%. Against the RPA at the same structures, 131 barriers of F, Cl, N₂ and the oxide ion differed by 8% in r²SCAN, 4% in HSE06, 5% in DD-PBE0 and 14% in HISS (root mean squares, over their mean of 1.3 eV). But 31 of a peroxide were on average 5% under the RPA's in r²SCAN, and 28% over it in HSE06, 33% in DD-PBE0 and 55% in HISS. These defects' prefactors weren't tested, and nor was the harmonic approximation.", "lab_check": "We know of no measured barrier or rate that is surely this defect's, so these values are unchecked.", "cell": {"atoms": "In7 Ga21 Zn42 O84", "side_Å": 12.38, "film's_density_g/cm³": 5.44}, "site": "cell 2, site 80, an O that was chosen at random, apart from its cell's others", "charges": [{"charge": "−2", "start": {"it_is": "an oxide ion", "its_anions": [{"atom": "O", "its_metals_(and_how_many_O_each_has)": "Zn at 2.00 Å (4 O), Zn at 2.09 Å (4 O), Zn at 2.10 Å (4 O), Zn at 2.12 Å (5 O), Zn at 2.24 Å (5 O)", "Bader_charge_e": -1.29}]}, "other_charges'_lowest_forms,_with_electrons_at_the_conduction_edge": {"0": {"away_Å": 4.7, "over_this_start,_with_that_move_but_no_barrier_eV": {"r²SCAN": 1.39, "HSE06": 1.85, "DD-PBE0": 2.81, "HISS": 2.83, "HSE06, relaxed": 1.89}}, "−1": {"away_Å": 3.7, "over_this_start,_with_that_move_but_no_barrier_eV": {"r²SCAN": 0.7, "HSE06": 1.22, "DD-PBE0": 1.74, "HISS": 1.87, "HSE06, relaxed": 1.23}}}, "search": "22 relaxations at neighbouring places, 19 NEBs and 21 saddles, some of which may be the same", "hops": [{"hop": "the spare oxide ion moves on", "the_spare's_place_moves,_whichever_O_takes_it,_by_Å": 2.1, "saddles_on_the_way": 2, "film's_change": {"furthest_move": "O by 2.10 Å", "move_over_0.5_Å": "5 O, 1 In and 4 Zn", "bonds_broken": "1 In–O and 7 Zn–O", "bonds_made": "2 In–O and 7 Zn–O"}, "saddle": {"its_unstable_mode_moves_most": "O", "moving_O's_metals": "Zn at 1.88 Å (4 O), Zn at 1.93 Å (4 O), In at 2.10 Å (5 O)", "atoms_within_3.5_Å_of_the_moving_O_xyz": "O 0.00 0.00 0.00; Zn -1.76 -0.51 0.42; Zn 1.05 1.30 0.98; In 0.84 0.28 -1.90; O 1.02 2.22 -0.80; O -0.21 -2.38 -0.96; O 1.71 -0.17 2.09; Zn 0.17 -1.35 2.41; O -2.59 1.16 0.92; O -1.06 -0.20 -2.83; O -1.73 -2.00 1.69; Zn -2.60 0.65 -1.86; O -3.04 -1.06 -1.01; O 0.24 2.37 2.46", "imaginary_wavenumber_cm⁻¹": 45}, "end": {"it_is": "an oxide ion", "its_anions": [{"atom": "O", "its_metals_(and_how_many_O_each_has)": "Zn at 1.96 Å (4 O), Zn at 2.03 Å (5 O), Zn at 2.10 Å (5 O), In at 2.10 Å (5 O)", "Bader_charge_e": -1.28}]}, "end_over_the_start_eV": {"r²SCAN": 0.01, "HSE06": 0.01, "DD-PBE0": 0.01, "HISS": 0.01, "HSE06, relaxed": 0.01}, "barrier_eV": {"r²SCAN": 0.42, "HSE06": 0.49, "DD-PBE0": 0.51, "HISS": 0.56, "HSE06, relaxed": 0.5}, "barrier's_range_across_methods": {"eV": 0.14, "percent_of_their_mean": 29}, "zero-point_change_eV": -0.01, "rates": {"100 °C": {"prefactor_THz": 0.95, "log10_of_the_rate_per_second": {"r²SCAN": 6.3, "HSE06": 5.4, "DD-PBE0": 5.1, "HISS": 4.4, "HSE06, relaxed": 5.2}, "range_in_decades": 1.9}, "250 °C": {"prefactor_THz": 0.89, "log10_of_the_rate_per_second": {"r²SCAN": 7.9, "HSE06": 7.3, "DD-PBE0": 7.0, "HISS": 6.5, "HSE06, relaxed": 7.1}, "range_in_decades": 1.4}, "400 °C": {"prefactor_THz": 0.87, "log10_of_the_rate_per_second": {"r²SCAN": 8.8, "HSE06": 8.3, "DD-PBE0": 8.1, "HISS": 7.7, "HSE06, relaxed": 8.2}, "range_in_decades": 1.1}}}, {"hop": "the spare oxide ion moves on", "the_spare's_place_moves,_whichever_O_takes_it,_by_Å": 2.33, "saddles_on_the_way": 1, "film's_change": {"furthest_move": "O by 2.33 Å", "move_over_0.5_Å": "6 O and 1 Zn", "bonds_broken": "3 Zn–O", "bonds_made": "1 In–O, 1 Ga–O and 4 Zn–O"}, "saddle": {"its_unstable_mode_moves_most": "O", "moving_O's_metals": "Zn at 1.88 Å (5 O), Zn at 1.89 Å (4 O), Zn at 1.94 Å (4 O)", "atoms_within_3.5_Å_of_the_moving_O_xyz": "O 0.00 0.00 0.00; Zn -1.40 0.40 1.19; Zn 0.05 1.07 -1.56; Zn 1.65 -0.87 0.51; O 2.21 -0.62 -1.33; O -2.08 -1.42 1.11; O -1.69 0.42 -2.33; O 1.79 -0.15 2.35; Zn -1.28 -2.74 0.10; O -1.00 2.83 -1.12; O -1.52 2.22 1.83; Ga -0.52 3.19 0.67; Zn -1.76 -1.54 -2.45; O 1.32 3.07 0.69; O 1.64 2.14 -2.13", "imaginary_wavenumber_cm⁻¹": 88}, "end": {"it_is": "an oxide ion", "its_anions": [{"atom": "O", "its_metals_(and_how_many_O_each_has)": "Zn at 1.93 Å (4 O), Zn at 2.02 Å (5 O), Ga at 2.08 Å (5 O), In at 2.38 Å (6 O)", "Bader_charge_e": -1.32}]}, "end_over_the_start_eV": {"r²SCAN": -0.1, "HSE06": -0.07, "DD-PBE0": -0.05, "HISS": 0.06, "HSE06, relaxed": -0.07}, "barrier_eV": {"r²SCAN": 0.42, "HSE06": 0.4, "DD-PBE0": 0.38, "HISS": 0.3, "HSE06, relaxed": 0.4}, "barrier's_range_across_methods": {"eV": 0.12, "percent_of_their_mean": 33}, "zero-point_change_eV": 0.04, "rates": {"100 °C": {"prefactor_THz": 0.55, "log10_of_the_rate_per_second": {"r²SCAN": 6.0, "HSE06": 6.4, "DD-PBE0": 6.7, "HISS": 7.7, "HSE06, relaxed": 6.4}, "range_in_decades": 1.7}, "250 °C": {"prefactor_THz": 0.68, "log10_of_the_rate_per_second": {"r²SCAN": 7.8, "HSE06": 8.0, "DD-PBE0": 8.2, "HISS": 8.9, "HSE06, relaxed": 8.0}, "range_in_decades": 1.2}, "400 °C": {"prefactor_THz": 0.75, "log10_of_the_rate_per_second": {"r²SCAN": 8.7, "HSE06": 8.9, "DD-PBE0": 9.1, "HISS": 9.6, "HSE06, relaxed": 8.9}, "range_in_decades": 0.9}}}], "barriers_of_the_other_hops_that_were_found,_in_r²SCAN_at_the_lower_cutoff_eV": [0.92, 1.11], "notes": ["r²SCAN's search also met a minimum 0.53 eV under the start, with the defect 4.6 Å away and 5 of the atoms moved by over 0.5 Å."]}, {"charge": "0", "start": {"it_is": "a peroxide ion", "bonds": ["O–O at 1.501 Å"], "its_anions": [{"atom": "O", "its_metals_(and_how_many_O_each_has)": "Ga at 2.25 Å (5 O), In at 2.27 Å (5 O)", "Bader_charge_e": -0.68}, {"atom": "O", "its_metals_(and_how_many_O_each_has)": "Ga at 1.92 Å (4 O), Zn at 2.03 Å (4 O), Zn at 2.27 Å (4 O)", "Bader_charge_e": -0.77}]}, "other_charges'_lowest_forms,_with_electrons_at_the_conduction_edge": {"−1": {"away_Å": 1.3, "over_this_start,_with_that_move_but_no_barrier_eV": {"r²SCAN": -0.68, "HSE06": -0.63, "DD-PBE0": -1.07, "HISS": -0.96, "HSE06, relaxed": -0.66}}, "−2": {"away_Å": 4.7, "over_this_start,_with_that_move_but_no_barrier_eV": {"r²SCAN": -1.39, "HSE06": -1.85, "DD-PBE0": -2.81, "HISS": -2.83, "HSE06, relaxed": -1.89}}}, "search": "36 relaxations at neighbouring places, 16 NEBs and 20 saddles, some of which may be the same", "hops": [{"hop": "the O–O bond passes to another pair of O", "saddles_on_the_way": 1, "film's_change": {"furthest_move": "O by 2.27 Å", "move_over_0.5_Å": "2 O", "bonds_broken": "1 In–O and 2 Zn–O", "bonds_made": "2 Zn–O"}, "saddle": {"its_unstable_mode_moves_most": "O", "bonds": ["O–O at 1.991 Å", "O–O at 2.060 Å"], "its_anions": [{"atom": "O", "its_metals_(and_how_many_O_each_has)": "Zn at 1.99 Å (4 O), Zn at 2.07 Å (5 O), In at 2.24 Å (5 O)", "Bader_charge_e": -0.99}, {"atom": "O", "its_metals_(and_how_many_O_each_has)": "Zn at 2.10 Å (5 O), In at 2.11 Å (5 O), Zn at 2.24 Å (5 O)", "Bader_charge_e": -0.71}, {"atom": "O", "its_metals_(and_how_many_O_each_has)": "Ga at 1.85 Å (4 O), Zn at 1.97 Å (4 O), Zn at 2.04 Å (4 O)", "Bader_charge_e": -1.08}], "moving_O's_metals": "Zn at 2.10 Å (5 O), In at 2.11 Å (5 O), Zn at 2.24 Å (5 O)", "atoms_within_3.5_Å_of_the_moving_O_xyz": "O 0.00 0.00 0.00; O -1.91 0.49 0.30; O 1.63 -0.97 -0.81; Zn -0.72 0.18 1.96; In -1.32 -0.87 -1.39; Zn 0.51 2.17 0.25; Zn 1.48 0.51 -2.21; O 0.67 1.71 2.17; O -0.21 0.00 -2.93; O 1.90 2.05 -1.05; O -0.63 -1.65 2.49; Ga 3.16 -1.10 0.21; O -0.54 -2.76 -1.91; O -1.18 3.14 -0.75; Zn 1.35 -2.73 -1.64", "imaginary_wavenumber_cm⁻¹": 276}, "end": {"it_is": "a peroxide ion", "bonds": ["O–O at 1.502 Å"], "its_anions": [{"atom": "O", "its_metals_(and_how_many_O_each_has)": "Zn at 2.05 Å (4 O), In at 2.14 Å (5 O), Zn at 2.20 Å (5 O)", "Bader_charge_e": -0.73}, {"atom": "O", "its_metals_(and_how_many_O_each_has)": "Zn at 1.98 Å (4 O), Zn at 2.32 Å (5 O)", "Bader_charge_e": -0.69}]}, "end_over_the_start_eV": {"r²SCAN": 0.1, "HSE06": 0.06, "DD-PBE0": 0.03, "HISS": -0.05, "HSE06, relaxed": 0.05}, "barrier_eV": {"r²SCAN": 1.05, "HSE06": 1.44, "DD-PBE0": 1.49, "HISS": 1.62, "HSE06, relaxed": 1.43}, "barrier's_range_across_methods": {"eV": 0.58, "percent_of_their_mean": 41}, "zero-point_change_eV": -0.02, "rates": {"100 °C": {"prefactor_THz": 5.3, "log10_of_the_rate_per_second": {"r²SCAN": -1.4, "HSE06": -6.7, "DD-PBE0": -7.4, "HISS": -9.2, "HSE06, relaxed": -6.6}, "range_in_decades": 7.8}, "250 °C": {"prefactor_THz": 4.8, "log10_of_the_rate_per_second": {"r²SCAN": 2.6, "HSE06": -1.1, "DD-PBE0": -1.7, "HISS": -2.9, "HSE06, relaxed": -1.1}, "range_in_decades": 5.6}, "400 °C": {"prefactor_THz": 4.7, "log10_of_the_rate_per_second": {"r²SCAN": 4.8, "HSE06": 1.9, "DD-PBE0": 1.5, "HISS": 0.5, "HSE06, relaxed": 2.0}, "range_in_decades": 4.3}}, "notes": ["At the saddle, in HSE06, DD-PBE0 and HISS, it's at least partly spin-polarised, though the structure was found without spin."]}], "barriers_of_the_other_hops_that_were_found,_in_r²SCAN_at_the_lower_cutoff_eV": [1.58, 1.84, 1.94, 2.03, 2.21, 2.33, 2.78], "notes": ["In r²SCAN, HSE06, DD-PBE0, HISS and relaxed HSE06, another charge's lowest form lies under the top of every hop that was found, so it may sooner change its charge in a film that has free electrons. Doing so in place may take more."]}], "note_on_the_runs": "A run of rough relaxations has up to four, with the time of all and the steps of the longest.", "run_times": ["rough r²SCAN relaxations of a search, in our DFT code, 15 runs (155 atoms): 274 to 907 s each on 4 vCPUs (AMD EPYC, AMD EPYC 9755, Intel Xeon).", "rough r²SCAN bands, with their saddles and descents, in our DFT code, 35 runs (155 atoms): 119 to 3,719 s each on 4 vCPUs (AMD EPYC, AMD EPYC 9755, Intel Xeon).", "r²SCAN saddle search and single point, in our DFT code, 3 runs (155 atoms): 222 to 450 s each on 8 vCPUs (AMD EPYC, AMD EPYC 9755, Intel Xeon).", "single points in HSE06, DD-PBE0, HISS, with the search for lower states, in our DFT code, 6 runs (155 atoms): 36 to 168 s each on one H100.", "HSE06 saddle search and single point, in our DFT code, 3 runs (155 atoms): 27 to 28 s each on one H100.", "r²SCAN relaxation and single point, in our DFT code, 3 runs (155 atoms): 190 to 293 s each on 8 vCPUs (AMD EPYC, AMD EPYC 9755, Intel Xeon).", "HSE06 relaxation and single point, in our DFT code, 3 runs (155 atoms): 20 to 23 s each on one H100.", "the whole cell's rough r²SCAN force constants, by finite differences, in our DFT code, 5 runs (155 atoms): 140 to 185 s each on one H100."]}